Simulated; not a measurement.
{"reaction": "Zr(N(CH3)2)4 + BH3 → ZrH(N(CH3)2)3 + BH2N(CH3)2", "what": "Exchange of ligands in the gas: N(CH3)2 on Zr changes places with H on the B of BH3.", "about": "One reaction of two uncharged molecules in the gas. The first is a precursor for atomic layer or chemical vapour deposition, a fragment of one or the product of its earlier exchanges, and the other a co-reactant, etchant, by-product or radical that it may meet. Such reactions run where doses overlap, and are only analogues of those on a surface. The reaction was listed by rule, so the same pair may react faster in another way, and its molecules may never have been made. Each is taken as a monomer, though some, such as BH3 and many of Al's, dimerise. Formulas show which atoms are joined, and no multiple bonds.", "method": {"program": "PySCF 2.15.1, in Gaussian basis sets with density fitting. Elements beyond Kr have scalar-relativistic core potentials, and lighter ones no relativity.", "search": "The learned potential OrbMol-v2 searched each molecule's shapes, conformers and spins. It sought the path from random guesses with the bonds half made, and by drawing the free molecules together, and followed each saddle down on both sides. Isomers of one complex are taken to interconvert freely.", "structures": "The lowest few forms of each molecule and the lowest path's saddles were relaxed in ωB97X-D3(BJ), in def2-TZVP with def2-SVP on C and H. So were that path's intermediates, and the reactants' complex and the deepest one where the potential binds them by over 34 kJ/mol, in one whole spin. That functional also gave the harmonic vibrations (by finite differences), the dipoles, the Mayer bond orders and the Hirshfeld charges, whose free atoms are spherical, spin-restricted Hartree–Fock ones.", "energies": "Single points on those structures in def2-TZVPD, with no counterpoise correction. ωB97M-V is the main method, and each molecule has the spin that is lowest in it. Open shells are unrestricted, and so is a singlet saddle, pair's complex or molecule with a partly filled d shell, where ωB97X-D3(BJ) finds that lower. Those states were tested for stability only in that functional, from which the others start. The d⁰ molecules of Cr, Ru and Os were tested too, unless a doubt says otherwise, but are taken as open shells only where all four functionals prefer that by 8 kJ/mol or more, since exact exchange favours it. Other singlet molecules are restricted and untested. r²SCAN has no exact exchange, and usually puts barriers too low. Spin–orbit coupling is left out, but for the levels of free O, OH and halogen atoms, which are from separate first-order PBE0 runs in our DFT code.", "thermal_terms": "Ideal gases at 1 bar, of rigid rotors with unscaled harmonic vibrations, each in one conformer. The entropy of modes under about 100 cm⁻¹ is damped by Grimme's formula. All the methods share these terms.", "rates": "Transition-state theory from the free reactants over each saddle, with Eckart's tunnelling. That is in series with their meeting, as hard spheres 5 Å across, and with the products' parting, by detailed balance with such a meeting (or for a single product, with its falling apart at kT/h). They're forward rates, in the limit of high pressure, with any complex in a steady state. An error of 10 kJ/mol changes one eightfold at 300 °C. The shared entropies' error can be tenfold too, and isn't in the spread."}, "known_errors": ["Against measurements on small molecules, ωB97M-V missed three of our five marks. Its reaction enthalpies are off by 7 kJ/mol on average (8%) in 27 cases with no transition metal, which passed, and by 20 (24%) in 14 with one, which missed. Its 16 rates of abstraction are off threefold on average, which passed. Its 12 other rates are off twentyfold, and their changes between like cases by 106%, which missed. The worst are its only two of transition metals: Ti(NMe2)4 with NH3 is ten million times too slow, for no known reason, and Fe(CO)4 with H2, which changes spin, 20,000 times too fast. Its 20 activation energies are off by 7 kJ/mol (42%), which missed. In that order CCSD(T), which lacks that Ti case, is off by 6%, 16%, elevenfold, eightfold and 21%. Four more cases have no calculated rate. Nearly all the rates are of silanes and germanes, and none is of Mo, W, Ru, Rh or Ir, nor of an exchange between centres, a silylation, an addition to an oxo or a transfer of O.", "In 47 random cases with a rate, most of them small, a separate search from other random starts gave one over ten times higher in 1 (2%), by 300,000 times, and over ten times lower in 2.", "DFT refines only the potential's lowest saddle for a stage, unless that fails. "], "molecules": {"Zr(N(CH3)2)4": {"spin": "singlet", "reacting_bonds": ["Zr–N 2.05 Å, order 0.90"], "charges_e": ["Zr +0.67"], "dipole_D": 0.02, "symmetry_number": 2}, "BH3": {"spin": "singlet", "reacting_bonds": ["B–H 1.20 Å, order 0.98"], "charges_e": ["B +0.18"], "dipole_D": 0.0, "symmetry_number": 6}, "ZrH(N(CH3)2)3": {"spin": "singlet", "reacting_bonds": ["Zr–H 1.90 Å, order 0.96"], "charges_e": ["Zr +0.57"], "dipole_D": 2.26, "symmetry_number": 3}, "BH2N(CH3)2": {"spin": "singlet", "reacting_bonds": ["B–N 1.39 Å, order 1.45"], "charges_e": ["B +0.10"], "dipole_D": 2.03, "symmetry_number": 2}}, "reaction_enthalpy_at_298_K_kJ_mol": {"ωB97M-V": -77.1, "PW6B95-D3(BJ)": -78.8, "PBE0-D3(BJ)": -76.0, "r²SCAN-D4": -74.9, "range": "3.9 kJ/mol, 5% of their mean size", "signs": "agree"}, "of_which_zero_point_kJ_mol": 11.6, "reaction_entropy_at_298_K_J_mol_K": 1.9, "ωB97M-V_reaction_free_energy_at_1_bar_kJ_mol": {"100 °C": -79.1, "200 °C": -80.9, "300 °C": -83.0, "400 °C": -85.3}, "paths": [{"whole_spin": "singlet", "tries": 112, "path": "The lowest found. A lower one may exist.", "stages": [{"no_barrier": "On the potential the free reactants can fall together into an intermediate with both the old and the new bonds with no barrier. ωB97X-D3(BJ) single points at 22 places on that approach, from +8 to -229 kJ/mol over those molecules in their lowest spins, show none over 4 kJ/mol, though one between two of them wouldn't show, and that functional and basis tend to bind more than ωB97M-V does."}, {"imaginary_mode_cm-1": "97i", "enthalpy_over_the_free_reactants_at_298_K_kJ_mol": {"ωB97M-V": -86.5, "PW6B95-D3(BJ)": -93.9, "PBE0-D3(BJ)": -91.2, "r²SCAN-D4": -87.9, "range": "7.4 kJ/mol, 8% of their mean size", "signs": "agree"}, "of_which_zero_point_kJ_mol": 14.6, "entropy_at_298_K_J_mol_K": -165.4, "parting": ["Zr–N 3.69 Å, order 0.00", "B–H 2.02 Å, order 0.16"], "forming": ["Zr–H 1.90 Å, order 0.81", "B–N 1.41 Å, order 1.27"], "charge_on_the_first_reactants_atoms_e": 0.25, "structure_Å": "Zr 0.00 0.00 0.00; C -1.40 2.46 0.54; H -2.33 2.78 0.03; H -1.02 3.32 1.12; H -1.68 1.68 1.28; N -0.42 1.94 -0.39; C 0.02 2.90 -1.38; H -0.83 3.26 -2.00; H 0.76 2.44 -2.05; H 0.48 3.79 -0.91; C -1.14 1.36 4.20; H -1.55 2.18 3.59; H -0.10 1.61 4.45; H -1.72 1.32 5.13; N -1.18 0.09 3.49; C -2.53 -0.32 3.14; H -3.02 0.40 2.46; H -3.16 -0.41 4.04; H -2.49 -1.29 2.63; C 2.53 0.12 -1.36; H 2.72 0.62 -2.33; H 2.47 0.91 -0.58; H 3.42 -0.50 -1.11; N 1.31 -0.67 -1.38; C 1.32 -1.74 -2.35; H 1.44 -1.35 -3.38; H 0.37 -2.29 -2.32; H 2.14 -2.46 -2.17; C -1.35 -2.55 0.17; H -1.87 -2.95 1.06; H -0.26 -2.67 0.36; H -1.60 -3.19 -0.70; N -1.67 -1.15 -0.08; C -3.06 -0.92 -0.39; H -3.38 -1.46 -1.30; H -3.73 -1.25 0.44; H -3.24 0.16 -0.55; B -0.04 -0.70 3.29; H 0.98 -0.42 3.84; H 0.95 -0.05 1.64; H -0.19 -1.80 2.81"}], "lowest_complexes_found": [{"what": "an intermediate with both the old and the new bonds", "enthalpy_over_the_free_reactants_at_298_K_kJ_mol": {"ωB97M-V": -214.9, "PW6B95-D3(BJ)": -221.6, "PBE0-D3(BJ)": -221.6, "r²SCAN-D4": -215.2, "range": "6.7 kJ/mol, 3% of their mean size", "signs": "agree"}, "entropy_at_298_K_J_mol_K": -179.3, "parting": ["Zr–N 2.27 Å, order 0.40", "B–H 1.25 Å, order 0.80"], "forming": ["Zr–H 2.27 Å, order 0.14", "B–N 1.56 Å, order 0.85"], "other_bonds_between_the_two": ["Zr–B 2.45 Å, order 0.27", "Zr–H 2.29 Å, order 0.13"], "charge_on_the_first_reactants_atoms_e": 0.23}]}], "rates": {"°C": [100, 200, 300, 400], "log10_rate_constant_cm3_per_molecule_and_s": {"ωB97M-V": [-9.2, -9.2, -9.1, -9.1], "PW6B95-D3(BJ)": [-9.2, -9.2, -9.1, -9.1], "PBE0-D3(BJ)": [-9.2, -9.2, -9.1, -9.1], "r²SCAN-D4": [-9.2, -9.2, -9.1, -9.1], "range": [0.0, 0.0, 0.0, 0.0]}, "ωB97M-V_log10_chance_per_collision": [0.0, 0.0, 0.0, 0.0], "ωB97M-V_limited_at_300_°C_by": "the reactants' meeting, so this is only a ceiling, and the need to line up can make the real rate far lower", "ωB97M-V_tunnelling_factor_at_the_highest_saddle": [1.0, 1.0, 1.0, 1.0]}, "doubts": ["Some of these results are doubtful; see the notes after them."], "notes_on_the_results": {"doubts": ["DFT didn't confirm the potential's lowest saddle for a stage of the singlet path, so the one given is from its next, which was up to 39 kJ/mol higher.", "Its highest saddle lies below the free reactants in electronic energy, where transition-state theory overstates the rate.", "At 100 °C and 1 bar a complex's free energy in ωB97M-V is 70 kJ/mol under both the free reactants' and the products'. So once collisions have cooled it the pair can be held there, and the products may come far more slowly than this rate, which counts only free reactants."]}, "run_times": ["search over shapes, conformers and spins, with the learned potential OrbMol-v2, 2 runs (29 to 37 atoms): 101 to 177 s each on 16 vCPUs (AMD EPYC).", "ωB97X-D3(BJ) relaxations and vibrations, and single points in four functionals, in PySCF, 2 runs (29 to 37 atoms): 1,481 to 5,723 s each on 16 vCPUs (AMD EPYC).", "search over shapes, conformers and spins, with the learned potential OrbMol-v2, 2 runs (4 to 12 atoms): 12 to 28 s each on 4 vCPUs (AMD EPYC).", "ωB97X-D3(BJ) relaxations and vibrations, and single points in four functionals, in PySCF, 2 runs (4 to 12 atoms): 14 to 255 s each on 4 vCPUs (AMD EPYC).", "search for a reaction's path, with the learned potential OrbMol-v2 (41 atoms): 2,952 s on 16 vCPUs (AMD EPYC).", "ωB97X-D3(BJ) single points along a path, in PySCF (41 atoms): 1,120 s on 32 vCPUs (AMD EPYC).", "ωB97X-D3(BJ) saddle search and vibrations, and single points in four functionals, in PySCF (41 atoms): 45,778 s on 32 vCPUs (Intel Xeon).", "ωB97X-D3(BJ) relaxation of a complex, its vibrations, and single points in four functionals, in PySCF (41 atoms): 4,493 s on 32 vCPUs (AMD EPYC)."]}